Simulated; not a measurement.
{"material": "One layer of GaSe-type AlS on one polar layer of α-In₂Se₃-type Ga₂S₃, in both of its polarities", "series": ["One layer of a semiconductor on one of α-In₂Se₃-type Ga₂S₃: the semiconductor, and with it the polar layer's strain changes", "One layer of GaSe-type AlS on one polar layer: the polar layer, and with it that layer's strain changes"], "method": "Plane-wave PAW DFT in VASP, with static nuclei and a dipole correction, for a free-standing stack. It's relaxed in r²SCAN+rVV10 at 480 eV and 12×12 k-points, and again in each of rev-vdW-DF2 and optB86b-vdW, on that method's own lattice. The cell has 1×1 of the semiconductor, on its own lattice, over 1×1 of the polar layer, which is strained to fit it. Their lattices are 0° apart. HSE06-D3(BJ) gives single points on the r²SCAN+rVV10 structures, at 350 eV and 9×9 k-points. Levels are generalised Kohn–Sham ones, on the mesh and the lines of symmetry, or for HSE06 on its mesh and at the main method's edges and valleys. Spin–orbit coupling is left out unless it's named, and starts with spin were tried in r²SCAN+rVV10. Each layer's type of structure is assumed, and it may never have been made in that form. In each polarity, every registry in which the layers share a threefold axis was roughly relaxed in rev-vdW-DF2, with the semiconductor as it is and turned by 60°, and all methods take the lowest. No lower symmetry was tried. The FFT grids are set by hand, so that compared runs share them, and VASP warns wherever one is under its accurate size.", "definitions": "The binding energy is against the layers alone on the same lattice, per area of one interface, and a spacing is between the facing planes of atoms. The potential's step is the electrostatic potential in the vacuum above less that below, and so is positive where the dipole points up. An electron's vacuum level is that much higher below than above. The polarisation is the dipole per area, which is ε₀ times the step. The moved electrons are those that cross the middle of a gap as the layers are put together. A layer's edge is its highest filled or lowest empty state that lies mostly on its atoms, and is null if under 70% of that state does, if it may be a nearly free state, if the filled and empty bands cross, or if none was among the calculated bands.", "known_errors": ["These junctions weren't checked against measurements. The polar layer's strain moves its band edges, and a real junction would have a moiré in its place.", "These methods' gaps, HSE06's included, are usually under a free layer's quasiparticle gap, so they can close the gap, and move charge across it, where a real junction wouldn't."], "layers_from_the_bottom": [{"layer": "α-In₂Se₃-type Ga₂S₃", "structure": "of α-In₂Se₃'s type", "r²SCAN+rVV10": {"own_lattice_constant_A": 3.593, "strain_percent": -0.99, "size_of_its_own_step_V": 1.626}}, {"layer": "GaSe-type AlS", "structure": "of GaSe's type", "r²SCAN+rVV10": {"own_lattice_constant_A": 3.557, "strain_percent": 0.0, "size_of_its_own_step_V": 0.0}}], "polarities": {"its dipole towards the semiconductor, which lies on its fourfold side": {"binding_energy_meV_per_A2": {"r²SCAN+rVV10": 15.44}, "spacing_A": {"r²SCAN+rVV10": 3.23, "rev-vdW-DF2": 3.15, "optB86b-vdW": 3.15}, "potential's_step_V": {"r²SCAN+rVV10": 1.63, "rev-vdW-DF2": 1.45, "optB86b-vdW": 1.463, "HSE06-D3(BJ)": 1.692}, "electrons_moved_up_to_the_semiconductor_1e12_per_cm2": {"r²SCAN+rVV10": [-0.34]}, "gap_eV": {"r²SCAN+rVV10": 1.411, "rev-vdW-DF2": 1.09, "rev-vdW-DF2 with spin–orbit coupling": 1.09, "optB86b-vdW": 1.084, "HSE06": 1.806}, "valence_and_conduction_edges_against_the_vacuum_above_eV": {"r²SCAN+rVV10": [-5.461, -4.05], "rev-vdW-DF2": [-5.415, -4.324], "rev-vdW-DF2 with spin–orbit coupling": [-5.414, -4.324], "optB86b-vdW": [-5.371, -4.286], "HSE06": [-5.748, -3.942]}, "their_places": {"r²SCAN+rVV10": ["0.27 of the way from Γ to M, with 100% and 0% on the layers from the bottom", "M, with 6% and 94% on the layers from the bottom"], "rev-vdW-DF2 with spin–orbit coupling": ["0.27 of the way from Γ to M, with 100% and 0% on the layers from the bottom", "M, with 10% and 90% on the layers from the bottom"], "HSE06": ["0.27 of the way from Γ to M, with 100% and 0% on the layers from the bottom", "M, with 4% and 96% on the layers from the bottom"]}, "alignment": {"r²SCAN+rVV10": "staggered, with the valence edge on the polar layer and the conduction edge on the semiconductor", "rev-vdW-DF2": "staggered, with the valence edge on the polar layer and the conduction edge on the semiconductor", "rev-vdW-DF2 with spin–orbit coupling": "staggered, with the valence edge on the polar layer and the conduction edge on the semiconductor", "optB86b-vdW": "staggered, with the valence edge on the polar layer and the conduction edge on the semiconductor", "HSE06": "staggered, with the valence edge on the polar layer and the conduction edge on the semiconductor"}, "semiconductor's_valence_and_conduction_edges_over_the_polar_layer's_eV": {"r²SCAN+rVV10": [null, -0.72], "rev-vdW-DF2": [null, -0.619], "rev-vdW-DF2 with spin–orbit coupling": [null, -0.619], "optB86b-vdW": [null, -0.648], "HSE06": [null, -0.896]}, "semiconductor's_edges_against_the_vacuum_below_the_polar_layer_eV": {"r²SCAN+rVV10": [null, -5.681], "rev-vdW-DF2": [null, -5.775], "rev-vdW-DF2 with spin–orbit coupling": [null, -5.775], "optB86b-vdW": [null, -5.75], "HSE06": [null, -5.633]}}, "its dipole away from the semiconductor, which lies on its sixfold side": {"binding_energy_meV_per_A2": {"r²SCAN+rVV10": 15.91}, "spacing_A": {"r²SCAN+rVV10": 3.21, "rev-vdW-DF2": 3.12, "optB86b-vdW": 3.13}, "potential's_step_V": {"r²SCAN+rVV10": -1.575, "rev-vdW-DF2": -1.376, "optB86b-vdW": -1.395, "HSE06-D3(BJ)": -1.672}, "electrons_moved_up_to_the_semiconductor_1e12_per_cm2": {"r²SCAN+rVV10": [-1.48]}, "gap_eV": {"r²SCAN+rVV10": 1.446, "rev-vdW-DF2": 1.242, "rev-vdW-DF2 with spin–orbit coupling": 1.241, "optB86b-vdW": 1.269, "HSE06": 1.988}, "valence_and_conduction_edges_against_the_vacuum_above_eV": {"r²SCAN+rVV10": [-6.357, -4.911], "rev-vdW-DF2": [-6.338, -5.096], "rev-vdW-DF2 with spin–orbit coupling": [-6.336, -5.096], "optB86b-vdW": [-6.317, -5.048], "HSE06": [-6.699, -4.711]}, "their_places": {"r²SCAN+rVV10": ["0.37 of the way from Γ to K, with 6% and 94% on the layers from the bottom", "M, with 98% and 2% on the layers from the bottom"], "rev-vdW-DF2 with spin–orbit coupling": ["0.37 of the way from Γ to K, with 9% and 91% on the layers from the bottom", "M, with 98% and 2% on the layers from the bottom"], "HSE06": ["0.37 of the way from Γ to K, with 6% and 94% on the layers from the bottom", "M, with 98% and 2% on the layers from the bottom"]}, "alignment": {"r²SCAN+rVV10": "staggered, with the valence edge on the semiconductor and the conduction edge on the polar layer", "rev-vdW-DF2": "staggered, with the valence edge on the semiconductor and the conduction edge on the polar layer", "rev-vdW-DF2 with spin–orbit coupling": "staggered, with the valence edge on the semiconductor and the conduction edge on the polar layer", "optB86b-vdW": "staggered, with the valence edge on the semiconductor and the conduction edge on the polar layer", "HSE06": "staggered, with the valence edge on the semiconductor and the conduction edge on the polar layer"}, "semiconductor's_valence_and_conduction_edges_over_the_polar_layer's_eV": {"r²SCAN+rVV10": [0.695, 0.912], "rev-vdW-DF2": [0.469, 0.847], "rev-vdW-DF2 with spin–orbit coupling": [0.47, 0.847], "optB86b-vdW": [0.464, 0.834], "HSE06": [0.728, 0.823]}, "semiconductor's_edges_against_the_vacuum_below_the_polar_layer_eV": {"r²SCAN+rVV10": [-4.782, -2.424], "rev-vdW-DF2": [-4.962, -2.873], "rev-vdW-DF2 with spin–orbit coupling": [-4.961, -2.873], "optB86b-vdW": [-4.922, -2.819], "HSE06": [-5.027, -2.216]}}}, "changes_as_the_dipole_turns_towards_the_semiconductor": {"energy_meV_per_A2": {"r²SCAN+rVV10": 0.47, "rev-vdW-DF2": 0.61, "optB86b-vdW": 0.5, "HSE06-D3(BJ)": 0.51}, "methods_agree_on_the_lower_polarity": "yes", "potential's_step_V": {"r²SCAN+rVV10": 3.204, "rev-vdW-DF2": 2.826, "optB86b-vdW": 2.859, "HSE06-D3(BJ)": 3.364}, "mean_electrostatic_potential_at_the_semiconductor's_atoms_over_the_polar_layer's_V": {"r²SCAN+rVV10": 1.583, "rev-vdW-DF2": 1.384, "rev-vdW-DF2 with spin–orbit coupling": 1.384, "optB86b-vdW": 1.403, "HSE06": 1.67}, "semiconductor's_conduction_edge_over_the_polar_layer's_eV": {"r²SCAN+rVV10": -1.632, "rev-vdW-DF2": -1.466, "rev-vdW-DF2 with spin–orbit coupling": -1.466, "optB86b-vdW": -1.482, "HSE06": -1.719, "methods_agree_on_the_sign": "yes"}}, "r²SCAN+rVV10_structure_with_the_dipole_towards_the_semiconductor": {"cell_A": [[3.0805, -1.7785, 0.0], [3.0805, 1.7785, 0.0], [0.0, 0.0, 28.0]], "fractional_positions": {"S": "0.3333 0.3333 0.2532; 0.6667 0.6667 0.3494; 0.3333 0.3333 0.4654; 0.0000 0.0000 0.5806; 0.0000 0.0000 0.7480", "Ga": "0.0000 0.0000 0.2940; 0.6667 0.6667 0.4275", "Al": "0.3333 0.3333 0.6181; 0.3333 0.3333 0.7105"}}, "run_times": ["r²SCAN+rVV10 relaxation in VASP, 5 runs (4 to 5 atoms): 104 to 757 s each on 8 vCPUs (AMD EPYC).", "rev-vdW-DF2 relaxation in VASP, 17 runs (4 to 9 atoms): 110 to 641 s each on 8 vCPUs (AMD EPYC, Intel Xeon).", "r²SCAN+rVV10 relaxation in VASP, 2 runs (9 atoms): 445 to 521 s each on 16 vCPUs (AMD EPYC).", "r²SCAN+rVV10 single point and bands in VASP, 2 runs (9 atoms): 182 to 310 s each on 16 vCPUs (AMD EPYC).", "r²SCAN+rVV10 single points in VASP (4 atoms): 226 s on 8 vCPUs (AMD EPYC).", "rev-vdW-DF2 single point and bands in VASP, 2 runs (9 atoms): 93 to 134 s each on 16 vCPUs (AMD EPYC, Intel Xeon).", "rev-vdW-DF2 single point and bands with spin–orbit coupling in VASP, 2 runs (9 atoms): 330 to 405 s each on 32 vCPUs (AMD EPYC).", "rev-vdW-DF2 single points in VASP (4 atoms): 218 s on 8 vCPUs (AMD EPYC).", "optB86b-vdW relaxation in VASP, 5 runs (4 to 9 atoms): 121 to 318 s each on 8 vCPUs (AMD EPYC).", "optB86b-vdW single point and bands in VASP, 2 runs (9 atoms): 95 to 177 s each on 16 vCPUs (AMD EPYC, Intel Xeon).", "optB86b-vdW single points in VASP (4 atoms): 139 s on 8 vCPUs (Intel Xeon).", "r²SCAN+rVV10 single points with spin in VASP, 2 runs (9 atoms): 612 to 784 s each on 16 vCPUs (AMD EPYC, Intel Xeon).", "r²SCAN+rVV10 single points of the layers, together and alone, in VASP, 2 runs (9 atoms): 289 to 298 s each on 16 vCPUs (AMD EPYC, Intel Xeon).", "HSE06-D3(BJ) single point in VASP, 2 runs (9 atoms): 659 to 932 s each on 32 vCPUs (AMD EPYC)."]}